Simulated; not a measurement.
{"title": "Diffusion of B through Ir, as an interstitial", "series": ["B in elemental metals, between the sites", "Light impurities in Ir, between the sites"], "method": "Plane-wave PAW DFT in VASP 6.6.1, in a neutral periodic cell of the ideal crystal, of fixed size, with no spin–orbit coupling. The supercells have no spin, though PBEsol tested the guest's main structures for a moment. The learned potentials PET-OMat-S 1.0 and PET-MAD-S 1.6 proposed structures and shaped the optimiser's steps, and give none of the values. r²SCAN relaxed them with quicker settings: a coarse 2×2×2 k-mesh, a smearing of 0.2 eV, a cutoff of 400 eV, and softer PAW datasets, some with fewer semicore shells. Those also gave the guest's force constants, by central differences with the host held still. Its final energies are single points at 500 eV, with the recommended or harder datasets, on a 5×5×5 mesh in the coarse mesh's density (Harris's energy), extrapolated from a smearing of 0.1 eV to none. For those each structure was given any symmetry that it had within 0.1 Å, and stretched to those datasets' lattice, which was relaxed at 800 eV. r²SCAN+rVV10, PBEsol and RPBE gave single points at those structures on the coarse mesh, stretched to each one's own lattice (for r²SCAN+rVV10 only to first order, by the pressure), and take r²SCAN's correction for the mesh and its force constants. Each relaxed its own gases and elements.", "search": "Between them the potentials found 6 forms and tried 41 paths. r²SCAN's runs on those that could matter numbered 4 for single points, 1 for relaxations and 1 for searches for saddles. Each new saddle that converged was followed down to its ends. Twenty random cases were searched again, harder and from another seed but with the same potentials. They gave no path that was over 0.02 eV (1%) lower. The guest may push out a host atom that stays near, but the crystal has no other defect. In a real film, grain boundaries are often much faster than the lattice.", "definitions": "A migration barrier is the highest saddle of the lowest path found on which the guest can travel without end in those directions, over its lowest form. Directions are on the conventional cell's three axes. The diffusivity is a lone interstitial's, from harmonic transition-state theory for each hop found, summed over the crystal's network of them. It counts only the guest's own vibrations, and leaves out the host's, tunnelling, recrossing, expansion, melting and changes of phase. The theory fails where a barrier is under a few kT, and an error of 0.1 eV is 0.75 decades at 400 °C. The activation energy and D₀ are those of the tangent to ln D against 1/kT. The permeability is the interstitials' steady flux times a film's thickness, with 1 bar of each named gas on one side and no guest on the other. It assumes a dilute solution, surfaces in equilibrium with the gases, and that no compound of the guest forms, so under a reactive gas it's only a coefficient, to be scaled down to the guest's real activity. A relaxation volume is the defect's swelling of the crystal at a fixed shape: the rise in the cell's pressure times its volume, over the bulk modulus for an even scaling of the perfect crystal. A free crystal's can differ much where the crystal is anisotropic or its atoms shift under pressure, and a small one even in sign. The strain energy is roughly what the even swelling would release, and hasn't been taken off.", "known_errors": "The main method was set against measurements of B, C, N or O in metals, few of which are the metals of chips: 17 activation energies were off by 11% on average (0.16 eV, at worst 0.59, and 8 too high), and their changes between hosts by 43%, with the right sign in 26 of the 27 large ones; 14 diffusivities were off by 1.3 decades on average (at worst 2.8, and 2 too high). That missed our marks for the diffusivities. Any other quantity here is unchecked. In tests, a still finer mesh moved barriers by up to 0.04 eV (3%) in eight cases, harder datasets at 600 eV by up to 0.01 eV (1%) in six, and a self-consistent density by as much in five. The fine mesh's own correction can be 0.2 eV (about 10%), so the path that the coarse one chose may not be quite the lowest. The cell's size wasn't tested. Relaxation volumes come from the coarse mesh, and were up to 12% off for five interstitials, and probably about 20% for copper's vacancy, though one doubtful test gave 50%. A hop that seemed to lie well under the highest had only one single point, which can miss its top.", "host": {"name": "Ir", "structure": "face-centred cubic", "space_group": "Fm-3m (225)", "r²SCAN lattice constants, Å": [3.853, 3.853, 3.853], "r²SCAN bulk modulus, under a uniform stretch with no relaxation, GPa": 378, "supercell": "108 sites, about 12 Å or more from their images"}, "traps": "In r²SCAN, a vacancy binds this guest by 1.11 eV. Such traps lower the effective diffusivity, but not the steady permeation by interstitials.", "values": {"migration barrier in all three dimensions, eV": {"static": {"r²SCAN": 2.37, "r²SCAN+rVV10": 2.41, "PBEsol": 2.43, "RPBE": 2.22}, "with zero-point energies": {"r²SCAN": 2.34, "r²SCAN+rVV10": 2.38, "PBEsol": 2.4, "RPBE": 2.2}}, "agreement": "r²SCAN, r²SCAN+rVV10, PBEsol and RPBE put the lowest static barrier from 2.22 to 2.43 eV, a spread of 9% of r²SCAN's value.", "diffusivity": {"log₁₀ D, with D in m²/s": {"100 °C": {"r²SCAN": -37.9, "r²SCAN+rVV10": -38.5, "PBEsol": -38.7, "RPBE": -36.0}, "400 °C": {"r²SCAN": -23.7, "r²SCAN+rVV10": -24.0, "PBEsol": -24.1, "RPBE": -22.6}, "800 °C": {"r²SCAN": -17.1, "r²SCAN+rVV10": -17.3, "PBEsol": -17.4, "RPBE": -16.4}}, "activation energy at 400 °C, eV": {"r²SCAN": 2.36, "r²SCAN+rVV10": 2.41, "PBEsol": 2.43, "RPBE": 2.22}, "log₁₀ D₀ at 400 °C, with D₀ in m²/s": {"r²SCAN": -6.0, "r²SCAN+rVV10": -6.0, "PBEsol": -6.0, "RPBE": -6.0}}, "log₁₀ of the permeability, in atoms m⁻¹ s⁻¹": {"under B₂H₆ and H₂": {"100 °C": {"r²SCAN": -15.9, "r²SCAN+rVV10": -16.1, "PBEsol": -17.6, "RPBE": -12.3}, "400 °C": {"r²SCAN": 3.6, "r²SCAN+rVV10": 3.5, "PBEsol": 2.6, "RPBE": 5.6}, "800 °C": {"r²SCAN": 12.7, "r²SCAN+rVV10": 12.7, "PBEsol": 12.1, "RPBE": 14.0}}}}, "the lowest form, in r²SCAN": {"form": "The guest lies 1.93 Å from the nearest site, which is one of Ir.", "guest's nearest atoms' distances, Å": {"Ir": [2.05, 2.05, 2.05, 2.05, 2.05, 2.05]}, "guest's Bader charge, e": 0.38, "guest's Bader volume, Å³": 4.6, "quanta of the guest's vibrations, meV": [87, 87, 87], "relaxation volume, Å³": 9.2, "strain energy of the fixed cell, eV": 0.06, "atoms around the guest (x y z from it, Å)": "Ir 0.00 0.00 -2.05; Ir 0.00 0.00 2.05; Ir -2.05 0.00 0.00; Ir 2.05 0.00 0.00; Ir 0.00 -2.05 0.00; Ir 0.00 2.05 0.00; Ir -1.95 -1.95 -1.95; Ir -1.95 1.95 -1.95; Ir 1.95 -1.95 -1.95; Ir 1.95 1.95 -1.95; Ir -1.95 -1.95 1.95; Ir -1.95 1.95 1.95; Ir 1.95 -1.95 1.95; Ir 1.95 1.95 1.95"}, "the highest saddle for travel in all three dimensions, in r²SCAN": {"on a hop in which": "the guest moves 1.66 Å", "form": "The guest lies 1.59 Å from the nearest site, which is one of Ir.", "guest's nearest atoms' distances, Å": {"Ir": [1.89, 1.89, 1.89, 2.08]}, "guest's Bader charge, e": 1.05, "guest's Bader volume, Å³": 3.9, "quanta of the guest's vibrations across the path, meV": [103, 104], "relaxation volume, Å³": 12.4, "strain energy of the fixed cell, eV": 0.12, "atoms around the guest (x y z from it, Å)": "Ir 1.39 0.91 0.91; Ir -0.91 -1.39 0.91; Ir -0.91 0.91 -1.39; Ir 1.20 -1.20 -1.20; Ir -0.76 0.76 2.69; Ir -2.69 0.76 0.76; Ir -0.76 2.69 0.76; Ir 1.17 -1.17 2.71; Ir -2.71 -1.17 -1.17; Ir 1.17 2.71 -1.17; Ir 1.16 0.78 -3.11; Ir -0.78 -1.16 -3.11; Ir 3.11 -1.16 0.78; Ir 1.16 -3.11 0.78; Ir 3.11 0.78 -1.16; Ir -0.78 -3.11 -1.16"}, "path": {"about": "These hops can be repeated without end, with any steps between forms that differ by under 0.35 Å, which are taken to have no barrier and aren't listed. Energies here are r²SCAN's with the quicker settings, which can be 0.1 eV or more off, over form A, which is the lowest. A form with no energy wasn't fully relaxed in DFT, and its shape may be a learned potential's.", "forms": {"A": {"energy, eV": 0.0, "form": "The guest lies 1.93 Å from the nearest site, which is one of Ir.", "guest's nearest atoms' distances, Å": {"Ir": [2.05, 2.05, 2.05, 2.05, 2.05, 2.05]}}, "B": {"energy, eV": null, "form": "The guest lies 1.66 Å from the nearest site, which is one of Ir.", "guest's nearest atoms' distances, Å": {"Ir": [1.93, 1.93, 1.93, 1.94]}}}, "hops": [{"from": "A", "to": "B", "in which": "the guest moves 1.66 Å", "top, eV": 2.56}, {"from": "B", "to": "A", "in which": "the guest moves 1.66 Å", "top, eV": 2.56}]}, "run_times": ["a perfect crystal, relaxed in r²SCAN in VASP, 4 runs (1 to 12 atoms): 59 to 417 s each on 32 vCPUs (AMD EPYC, Intel Xeon).", "a perfect crystal, relaxed in PBEsol in VASP, 3 runs (1 to 12 atoms): 42 to 209 s each on 32 vCPUs (AMD EPYC, Intel Xeon).", "a perfect crystal, relaxed in RPBE in VASP, 3 runs (1 to 12 atoms): 52 to 324 s each on 32 vCPUs (AMD EPYC).", "a perfect crystal, relaxed in r²SCAN+rVV10 in VASP, 3 runs (1 to 12 atoms): 91 to 400 s each on 32 vCPUs (AMD EPYC, Intel Xeon).", "a reference gas, relaxed in r²SCAN in VASP, with its vibrations, 2 runs (2 to 8 atoms): 197 to 926 s each on 16 vCPUs (AMD EPYC).", "a reference gas, relaxed in PBEsol in VASP, with its vibrations, 2 runs (2 to 8 atoms): 195 to 347 s each on 16 vCPUs (AMD EPYC).", "a reference gas, relaxed in RPBE in VASP, with its vibrations, 2 runs (2 to 8 atoms): 90 to 338 s each on 16 vCPUs (AMD EPYC).", "a reference gas, relaxed in r²SCAN+rVV10 in VASP, with its vibrations, 2 runs (2 to 8 atoms): 550 to 2,376 s each on 16 vCPUs (AMD EPYC).", "single points in r²SCAN and r²SCAN+rVV10 in VASP, with Bader charges by critic2, and r²SCAN's levels on the fine mesh, 3 runs (108 to 109 atoms): 2,092 to 3,061 s each on 32 vCPUs (AMD EPYC, Intel Xeon).", "a PBEsol single point in VASP, on the coarse mesh, 3 runs (108 to 109 atoms): 569 to 748 s each on 16 vCPUs (AMD EPYC, Intel Xeon).", "a RPBE single point in VASP, on the coarse mesh, 3 runs (108 to 109 atoms): 910 to 1,369 s each on 16 vCPUs (AMD EPYC, Intel Xeon).", "a search for forms and paths with the learned potential PET-OMat-S 1.0, which only proposes structures (109 atoms): 406 s on 8 vCPUs (AMD EPYC).", "a search for forms and paths with the learned potential PET-MAD-S 1.6, which only proposes structures (109 atoms): 886 s on 8 vCPUs (AMD EPYC).", "the choice of the next runs, with any further paths from the learned potential PET-OMat-S 1.0, 3 runs: 2 s each on 4 vCPUs (AMD EPYC, Intel Xeon).", "a r²SCAN single point in VASP, to screen a proposed structure, 4 runs (109 atoms): 963 to 1,240 s each on 16 vCPUs (AMD EPYC).", "a r²SCAN relaxation in VASP, with the guest's force constants (109 atoms): 3,520 s on 32 vCPUs (AMD EPYC).", "a r²SCAN search for a saddle in VASP, with the guest's force constants and a descent to its ends (109 atoms): 3,776 s on 32 vCPUs (AMD EPYC).", "PBEsol single points in VASP, with and without spin, 2 runs (109 atoms): 2,675 to 2,873 s each on 16 vCPUs (AMD EPYC)."]}